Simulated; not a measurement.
{"formula": "KSr(NH2)3", "space_group": "P2_1/c", "property": "band gap", "method": {"name": "HSE06, without phonons or spin–orbit coupling, but for the values that name the coupling", "program": "dft", "known_error": "In our tests on 150 semiconductors to which it gave 1 to 4 eV, HSE06 missed the measured gap by 0.3 eV on average, and was up to about 1 eV too narrow in ionic ones."}, "notes": ["Coordinates of k are in the reciprocal axes of the conventional cell."], "values": {"band_gap_eV": 3.55, "gap_type": "indirect", "valence_top_at": "zone-boundary point k = (0.5, 0, 0)", "conduction_bottom_at": "Γ", "least_direct_gap_eV": 3.62, "least_direct_gap_at": "Γ", "band_gap_with_spin_orbit_eV": 3.55}, "structure": {"cell": {"a": 6.808, "b": 11.582, "c": 7.097, "beta": 109.45}, "sites": [["K", "4e", 0.2384, 0.0832, 0.111], ["Sr", "4e", 0.3575, 0.7388, 0.5892], ["N", "4e", 0.1057, 0.6518, 0.7574], ["N", "4e", 0.3114, 0.5823, 0.3154], ["N", "4e", 0.3623, 0.1749, 0.5449], ["H", "4e", 0.0685, 0.5843, 0.8317], ["H", "4e", 0.0256, 0.2019, 0.7768], ["H", "4e", 0.1562, 0.5851, 0.2322], ["H", "4e", 0.2138, 0.1682, 0.5478], ["H", "4e", 0.3479, 0.5002, 0.2863], ["H", "4e", 0.4064, 0.09, 0.5546]], "relaxed_in": "r²SCAN", "starting_structure": "a guess, made by putting other elements into another crystal's structure, and relaxing or resizing it with learned potentials"}, "ground_state": {"method": "r²SCAN", "program": "dft", "energy_above_hull_meV_per_atom": 0, "band_gap_eV": 2.68, "magnetic_order": "none"}, "notes_on_the_results": {"notes": ["Spin–orbit coupling doesn't change the gap in r²SCAN on this structure, and so is taken not to change HSE06's."]}, "run_times": {"this_property": ["HSE06 single point with band energies (44 atoms, 18 k-points, bands at 6 k-points): 33 s on 32 vCPUs (Intel Xeon).", "r²SCAN+SOC single point with band energies (44 atoms, 18 k-points, with a search for the band edges over many further k-points): 31 s on 16 vCPUs (Intel Xeon).", "Together these used 26 vCPU-minutes.", "Of these, the runs added for a study of the band edges with spin–orbit coupling (methods run: r²SCAN+SOC) used 8.3 vCPU-minutes.", "A calculation may also rest on runs that weren't added for it."]}}